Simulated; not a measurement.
{"material": "F-43m TiPtSn(110) on R-3m RbHoSe₂(10-14)", "family": "junctions of semiconductors and insulators", "design": {"substrate": "RbHoSe2", "film": "TiPtSn", "fit": 1}, "method": "One abrupt interface between two stoichiometric slabs in vacuum, at 0 K, with the film strained to the substrate. Indices are on the axes of each space group's standard setting. Each crystal was relaxed beforehand in r²SCAN+rVV10 in VASP. The learned potential PET-MAD ranked its faces and endings, and with D3 chose the arrangement, and but for magnetic metals and some other magnets set the film's thinning and inner displacements and each slab's far face, which DFT holds as they are. r²SCAN+rVV10 in our DFT code (PAW, 480 eV, dipole correction) relaxed up to 6 Å on each side of the interface, and the same atoms of each slab alone, for up to three pairs of endings. The values are those of the pair with the highest work of separation less the cost of its two cuts, which is the potential's less what the bare slabs gain in DFT. Band edges are those of the unstrained bulk crystals in HSE06, plus any spin–orbit shift from r²SCAN in VASP, lined up by the atoms' potentials in each slab's middle, and followed to the interface along any field there.", "check_against_measurements": {"summary": "The valence offsets were compared with published measurements on 103 pairs, whatever face was measured, and the conduction offsets on 40, many of them derived from measured gaps. They were 0.91 and 0.93 eV off (root mean square). Half of the valence offsets were within 0.38 eV, but 19 missed by over 1 eV, and the worst by 3.9 eV. Sorted afterwards, those with a face that is said to be made neutral by a partly filled plane, or with a warning of a field, did no better than predicting no change, and those with a gap of over 6 eV were about 1.2 eV off. The work and the dipole are unchecked. About a fifth of the library was added after this comparison: most of its magnets, ordered alloys and semimetals, every crystal of over 24 atoms, and those with Pr, Nd or a noble gas.", "properties": {"valence offset": {"bar": "missed, with a mean error in a change of 0.92 eV, against a bar of 0.35 and 1.76 for predicting no change", "least_change_taken_as_resolved": "0.95 eV"}, "conduction offset": {"bar": "missed, with a mean error in a change of 0.70 eV, against a bar of 0.35 and 1.42 for predicting no change", "least_change_taken_as_resolved": "0.95 eV"}}}, "known_limit": "Where our DFT code holds a lanthanide's 4f shell in the core, it uses pslibrary's PAW files with an added f projector. That projector was set by agreement with VASP, so a repeat in VASP isn't wholly independent. Our DFT code often warns that a k-mesh, which is shifted off Γ, lacks the crystal's symmetry. For 107 bulk crystals with that warning, the HSE06 gaps were within 0.1 eV of VASP's. Its effect on the slabs is untested.", "warnings": ["The 4f electrons of Ho are held in the core, as for a trivalent atom, by pslibrary's PAW files with an added f projector that was set by agreement with VASP.", "Nothing tests how far the two crystals would react in time, or whether this interface could be grown. Other faces, endings or oxygen contents can give very different values."], "caution": "Some of these results are doubtful; see the notes after them.", "substrate": {"formula": "RbHoSe2", "space_group": "R-3m", "lattice_lengths_A": [4.176, 4.176, 23.696], "face": "(10-14)", "cells_in_the_ending": 1, "outer_planes_before_relaxing": "RbHoSe, Se at 0.4 Å", "on_the_relaxed_bare_face": "each element's outermost atom lies at a depth of 0.0 Å for Rb, 0.0 Å for Se and 0.5 Å for Ho", "hse06_gap_eV": 2.56, "r2scan_rvv10_gap_without_spin_orbit_coupling_eV": 2.26, "spin_orbit_coupling_included": true, "bare_ionisation_energy_eV": 4.82, "bare_electron_affinity_eV": 2.25}, "film": {"formula": "TiPtSn", "space_group": "F-43m", "lattice_lengths_A": [6.178, 6.178, 6.178], "face": "(110)", "cells_in_the_ending": 1, "outer_planes_before_relaxing": "TiPtSn, TiPtSn at 2.2 Å", "on_the_relaxed_bare_face": "each element's outermost atom lies at a depth of 0.0 Å for Sn, 0.4 Å for Ti and 0.5 Å for Pt", "note": "The lattice lengths are the unstrained crystal's, and the bare levels the strained film's.", "hse06_gap_eV": 1.21, "r2scan_rvv10_gap_without_spin_orbit_coupling_eV": 0.99, "spin_orbit_coupling_included": true, "bare_ionisation_energy_eV": 4.86, "bare_electron_affinity_eV": 3.65}, "fit": "3 cells of TiPtSn(110) on 2 of RbHoSe₂(10-14), with [1-10] along [1-210], in 77.3 Å² and 147 atoms; the film is strained by −0.1% and −4.4% in the plane and +2.1% along its normal", "values": {"valence_offset_eV": 1.34, "conduction_offset_eV": -0.02, "work_of_separation_J_per_m2": 0.97, "shortest_distance_across_A": 2.61, "interface_dipole_eV": 1.38, "alignment": "between types I and II, as the two conduction edges are nearly level"}, "standard_errors": {}, "definitions": {"valence_offset_eV": "The film's valence edge less the substrate's.", "conduction_offset_eV": "The film's conduction edge less the substrate's.", "work_of_separation_J_per_m2": "The energy to part the interface into two relaxed slabs, with the film still strained.", "shortest_distance_across_A": "The shortest distance between an atom of the substrate and one of the film.", "interface_dipole_eV": "How far joining raises the film's levels against the substrate's, from where a common vacuum level puts them."}, "search": ["the learned potential PET-MAD, with D3's dispersion, relaxed 32 placings, and has a work of separation of 1.09 J/m² for this one", "RbHoSe₂ ends, before relaxing and in one cell of its face, in RbHoSe, Se at 0.4 Å", "TiPtSn ends, before relaxing and in one cell of its face, in TiPtSn, TiPtSn at 2.2 Å", "the potential has no spin, and was given Y in place of Ho"], "other_endings": [], "bonding": "shortest distance across 2.61 Å (Ti–Se, the film's atom first); contacts within 1.17 times their covalent radii and 0.7 Å of both atoms' shortest: Ti–Se 3.9 per nm² at 2.61–2.82 Å, Sn–Se 1.3 per nm² at 2.84 Å, Pt–Ho 2.6 per nm² at 2.96–3.22 Å, Pt–Rb 1.3 per nm² at 3.23 Å, Sn–Ho 2.6 per nm² at 3.30–3.31 Å, Sn–Rb 2.6 per nm² at 3.75 Å", "structure": {"cell_A": [[4.176, 0.0, 0.0], [0.0, 18.509, 0.0], [0.0, 0.0, 56.0]], "symbols": "Se Rb Ho Se Se Rb Ho Se Se Rb Ho Se Se Rb Ho Se Se Rb Ho Se Se Rb Ho Se Se Rb Ho Se Se Rb Ho Se Se Rb Ho Se Se Rb Ho Se Se Rb Ho Se Se Rb Ho Se Ti Pt Sn Ti Pt Sn Ti Pt Sn Ti Pt Sn Ti Pt Sn Ti Pt Sn Ti Pt Sn Ti Pt Sn Ti Pt Sn Ti Pt Sn Ti Pt Sn Ti Pt Sn Ti Pt Sn Ti Pt Sn Ti Pt Sn Ti Pt Sn Ti Pt Sn Ti Pt Sn Ti Pt Sn Ti Pt Sn Ti Pt Sn Ti Pt Sn Ti Pt Sn Ti Pt Sn Ti Pt Sn Ti Pt Sn Ti Pt Sn Ti Pt Sn Ti Pt Sn Ti Pt Sn Ti Pt Sn Ti Pt Sn Ti Pt Sn", "substrate_atoms": 48, "positions_from_the_learned_potential_A": [[0.0, 2.47, 7.42], [2.09, 8.98, 7.41], [2.09, 4.28, 7.9], [4.18, 6.29, 7.87], [2.09, 4.35, 10.66], [0.0, 1.65, 10.73], [4.17, 6.36, 10.75], [2.09, 8.29, 10.96], [4.18, 6.27, 13.66], [2.09, 3.6, 13.88], [2.09, 8.23, 13.88], [0.0, 0.93, 14.1], [2.09, 8.16, 16.75], [0.0, 5.49, 16.97], [0.0, 0.86, 16.97], [2.09, 2.81, 17.19], [0.0, 0.76, 19.86], [2.09, 7.36, 20.08], [2.09, 2.73, 20.2], [0.0, 4.66, 20.51], [2.09, 2.57, 23.22], [0.0, 18.32, 23.01], [0.0, 4.77, 23.51], [2.09, 6.8, 23.35], [0.0, 11.72, 7.42], [2.09, 18.23, 7.41], [2.09, 13.54, 7.9], [4.18, 15.54, 7.87], [2.09, 13.61, 10.66], [0.0, 10.91, 10.73], [4.17, 15.62, 10.75], [2.09, 17.54, 10.96], [4.18, 15.53, 13.66], [2.09, 12.85, 13.88], [2.09, 17.48, 13.88], [0.0, 10.18, 14.1], [2.09, 17.41, 16.75], [-0.0, 14.74, 16.97], [0.0, 10.11, 16.97], [2.09, 12.06, 17.19], [0.01, 10.04, 19.8], [2.1, 16.59, 20.12], [2.1, 12.02, 19.97], [0.0, 14.01, 20.38], [2.09, 11.68, 22.68], [0.0, 9.27, 23.17], [0.0, 13.37, 23.3], [2.09, 15.34, 23.94], [2.1, 1.61, 48.2], [0.01, 6.26, 48.17], [2.09, 4.52, 48.59], [0.01, 4.8, 46.14], [2.1, 3.27, 46.1], [0.01, 1.68, 46.05], [2.1, 1.72, 43.85], [0.01, 6.34, 43.87], [2.1, 4.74, 43.88], [0.01, 4.81, 41.65], [2.1, 3.26, 41.65], [0.01, 1.66, 41.65], [2.1, 7.9, 39.42], [0.01, 6.35, 39.42], [2.1, 4.74, 39.42], [0.01, 4.81, 37.19], [2.1, 3.26, 37.19], [0.01, 1.66, 37.19], [2.1, 1.73, 34.96], [0.01, 6.35, 34.96], [2.1, 4.74, 34.96], [0.01, 4.81, 32.73], [2.1, 3.26, 32.73], [0.01, 1.66, 32.73], [2.1, 1.71, 30.54], [0.01, 6.36, 30.51], [2.1, 4.75, 30.54], [0.01, 4.81, 28.34], [2.1, 3.25, 28.37], [0.01, 1.7, 28.33], [2.09, 1.78, 25.91], [0.01, 6.24, 26.25], [2.1, 4.58, 26.1], [2.1, 7.78, 48.2], [0.01, 12.43, 48.17], [2.09, 10.69, 48.59], [0.01, 10.97, 46.14], [2.1, 9.44, 46.1], [0.01, 7.85, 46.05], [2.1, 7.89, 43.85], [0.01, 12.51, 43.87], [2.1, 10.9, 43.88], [0.01, 10.98, 41.65], [2.1, 9.43, 41.65], [0.01, 7.82, 41.65], [2.1, 14.07, 39.42], [0.01, 12.52, 39.42], [2.1, 10.91, 39.42], [0.01, 10.98, 37.19], [2.1, 9.43, 37.19], [0.01, 7.82, 37.19], [2.1, 7.9, 34.96], [0.01, 12.52, 34.96], [2.1, 10.91, 34.96], [0.01, 10.98, 32.73], [2.1, 9.43, 32.73], [0.01, 7.82, 32.73], [2.1, 7.9, 30.51], [0.01, 12.51, 30.51], [2.1, 10.9, 30.49], [0.01, 10.96, 28.23], [2.1, 9.43, 28.28], [0.01, 7.87, 28.31], [2.1, 7.66, 25.96], [0.01, 12.51, 26.1], [2.1, 10.72, 25.89], [2.1, 13.95, 48.2], [0.01, 0.09, 48.17], [2.09, 16.86, 48.59], [0.01, 17.14, 46.14], [2.1, 15.61, 46.1], [0.01, 14.02, 46.05], [2.1, 14.06, 43.85], [0.01, 0.17, 43.87], [2.1, 17.07, 43.88], [0.01, 17.15, 41.65], [2.1, 15.6, 41.65], [0.01, 13.99, 41.65], [2.1, 1.73, 39.42], [0.01, 0.18, 39.42], [2.1, 17.08, 39.42], [0.01, 17.15, 37.19], [2.1, 15.6, 37.19], [0.01, 13.99, 37.19], [2.1, 14.07, 34.96], [0.01, 0.18, 34.96], [2.1, 17.08, 34.96], [0.01, 17.15, 32.73], [2.1, 15.6, 32.73], [0.01, 13.99, 32.73], [2.1, 14.07, 30.51], [0.01, 0.16, 30.51], [2.1, 17.06, 30.48], [0.01, 17.16, 28.27], [2.1, 15.6, 28.22], [0.01, 14.0, 28.31], [2.1, 13.93, 26.12], [0.0, 0.27, 26.18], [2.09, 17.2, 26.07]], "relaxed_positions_A": [[0.0, 2.47, 7.42], [2.09, 8.98, 7.41], [2.09, 4.28, 7.9], [4.18, 6.29, 7.87], [2.09, 4.35, 10.66], [0.0, 1.65, 10.73], [4.17, 6.36, 10.75], [2.09, 8.29, 10.96], [4.18, 6.27, 13.66], [2.09, 3.6, 13.88], [2.09, 8.23, 13.88], [0.0, 0.93, 14.1], [2.09, 8.16, 16.75], [0.0, 5.49, 16.97], [0.0, 0.86, 16.97], [2.09, 2.81, 17.19], [0.0, 0.77, 19.83], [2.09, 7.36, 20.11], [2.09, 2.71, 20.16], [0.0, 4.62, 20.54], [2.09, 2.45, 23.12], [0.0, 18.2, 22.96], [0.0, 4.56, 23.49], [2.09, 6.69, 23.45], [0.0, 11.72, 7.42], [2.09, 18.23, 7.41], [2.09, 13.54, 7.9], [4.18, 15.54, 7.87], [2.09, 13.61, 10.66], [0.0, 10.91, 10.73], [4.17, 15.62, 10.75], [2.09, 17.54, 10.96], [4.18, 15.53, 13.66], [2.09, 12.85, 13.88], [2.09, 17.48, 13.88], [0.0, 10.18, 14.1], [2.09, 17.41, 16.75], [0.0, 14.74, 16.97], [0.0, 10.11, 16.97], [2.09, 12.06, 17.19], [0.0, 10.04, 19.78], [2.09, 16.58, 20.07], [2.09, 12.01, 19.97], [0.0, 13.98, 20.36], [2.09, 11.7, 22.67], [0.0, 9.26, 23.15], [0.0, 13.4, 23.25], [2.09, 15.36, 23.88], [2.1, 1.61, 48.17], [0.01, 6.26, 48.14], [2.09, 4.52, 48.56], [0.01, 4.8, 46.11], [2.1, 3.27, 46.07], [0.01, 1.69, 46.02], [2.1, 1.72, 43.82], [0.01, 6.34, 43.84], [2.1, 4.74, 43.85], [0.01, 4.81, 41.62], [2.1, 3.26, 41.62], [0.01, 1.66, 41.62], [2.1, 7.9, 39.39], [0.01, 6.35, 39.39], [2.1, 4.74, 39.39], [0.01, 4.81, 37.16], [2.1, 3.26, 37.16], [0.01, 1.66, 37.16], [2.1, 1.73, 34.93], [0.01, 6.35, 34.93], [2.1, 4.74, 34.93], [0.01, 4.81, 32.7], [2.1, 3.26, 32.7], [0.01, 1.66, 32.7], [2.1, 1.72, 30.49], [0.01, 6.35, 30.49], [2.1, 4.75, 30.5], [0.01, 4.83, 28.27], [2.1, 3.27, 28.33], [0.01, 1.72, 28.3], [2.09, 1.81, 25.83], [0.01, 6.29, 26.2], [2.1, 4.62, 26.04], [2.1, 7.78, 48.17], [0.01, 12.43, 48.14], [2.09, 10.69, 48.56], [0.01, 10.97, 46.11], [2.1, 9.44, 46.07], [0.01, 7.85, 46.02], [2.1, 7.89, 43.82], [0.01, 12.51, 43.84], [2.1, 10.91, 43.85], [0.01, 10.98, 41.62], [2.1, 9.43, 41.62], [0.01, 7.83, 41.62], [2.1, 14.07, 39.39], [0.01, 12.52, 39.39], [2.1, 10.91, 39.39], [0.01, 10.98, 37.16], [2.1, 9.43, 37.16], [0.01, 7.83, 37.16], [2.1, 7.9, 34.93], [0.01, 12.52, 34.93], [2.1, 10.91, 34.93], [0.01, 10.98, 32.7], [2.1, 9.43, 32.7], [0.01, 7.83, 32.7], [2.1, 7.9, 30.49], [0.01, 12.53, 30.48], [2.1, 10.91, 30.47], [0.01, 10.97, 28.22], [2.1, 9.41, 28.26], [0.01, 7.86, 28.3], [2.1, 7.79, 26.05], [0.01, 12.52, 26.07], [2.09, 10.76, 25.88], [2.1, 13.95, 48.17], [0.01, 0.09, 48.14], [2.09, 16.86, 48.56], [0.01, 17.14, 46.11], [2.1, 15.61, 46.07], [0.01, 14.02, 46.02], [2.1, 14.06, 43.82], [0.01, 0.17, 43.84], [2.1, 17.08, 43.85], [0.01, 17.15, 41.62], [2.1, 15.6, 41.62], [0.01, 14.0, 41.62], [2.1, 1.73, 39.39], [0.01, 0.18, 39.39], [2.1, 17.08, 39.39], [0.01, 17.15, 37.16], [2.1, 15.6, 37.16], [0.01, 14.0, 37.16], [2.1, 14.07, 34.93], [0.01, 0.18, 34.93], [2.1, 17.08, 34.93], [0.01, 17.15, 32.7], [2.1, 15.6, 32.7], [0.01, 14.0, 32.7], [2.1, 14.07, 30.46], [0.01, 0.16, 30.48], [2.1, 17.06, 30.46], [0.01, 17.17, 28.2], [2.1, 15.63, 28.19], [0.01, 14.02, 28.26], [2.09, 13.94, 26.07], [0.01, 0.32, 26.13], [2.09, 17.22, 26.02]], "largest_force_eV_per_A": 0.052}, "notes_on_the_results": {"warnings": ["Alone, the slab of TiPtSn has states deep in its gap, as a face that isn't fully reconstructed does. Its bare levels, the dipole and the work may therefore be far from a real surface's, and so may the line-up where the crystals hardly bond.", "The joined cell has next to no gap in r²SCAN, so the offsets depend on how the states there are filled."]}, "run_times": ["structure search with the learned potential PET-MAD and D3 (147 atoms): 165 s on 16 vCPUs (AMD EPYC).", "r²SCAN+rVV10 potentials and edges of a bulk crystal in our DFT code, 2 runs (3 to 4 atoms): 5 to 6 s each on 16 vCPUs (AMD EPYC).", "HSE06 band edges of a bulk crystal in our DFT code (4 atoms): 20 s on 16 vCPUs (AMD EPYC).", "HSE06 band edges of a bulk crystal in our DFT code (3 atoms): 8 s on 16 vCPUs (AMD EPYC).", "r²SCAN+rVV10 relaxation of a slab in our DFT code, 3 runs (48 to 147 atoms): 147 to 794 s each on 16 vCPUs (Intel Xeon).", "r²SCAN+rVV10 single point of a slab in our DFT code, 3 runs (48 to 147 atoms): 89 to 470 s each on 16 vCPUs (Intel Xeon)."]}